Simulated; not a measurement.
{"title": "Ordered monolayers of R–PO(OH)₂ (R = 1H,1H,2H,2H-perfluorodecyl) on bare Rh(111)", "method": "Plane-wave PAW DFT in VASP 6.6.1, at 0 K with no vibrations. rev-vdW-DF2 relaxed the structures, and r²SCAN+rVV10, optB88-vdW and BEEF-vdW are single points on those. The three vdW-DFs use VASP's recommended PAW datasets at 500 eV, and r²SCAN+rVV10 harder ones at 600 eV. The single points have real-space projectors, a dipole correction and on a metal a finer mesh of k-points than the relaxations. Smearing is Gaussian, of 0.15 eV on a metal and otherwise 0.03, and energies are extrapolated to none. At each density, rigid molecules with extended chains were packed from random starts, the learned potential PET-MAD-S with D3 relaxed and varied the best of those, and DFT relaxed the lowest few. The free molecule is the lowest of up to four conformers, with its chain extended. A second search on the potential began from the lowest arrangements of the heads and their protons that it had found with ethyl tails.", "known_errors": "This kind of calculation missed our marks against measured monolayers, each of which was compared at its measured density, or else at the one with the lowest energy per molecule. For 33 layers the change of work function was off by 0.5 to 0.6 eV (69 to 87%, by the functional), mostly too negative, which is about as poor as guessing one value. Only 8 of those were measured from a clean face, and there rev-vdW-DF2 was off by 0.4 eV (56%). The tilts of 22 were off by 23° (109%), mostly too large. The thicknesses of 13 were off by 18%, and the densities of 18 by 19%, both mostly too small. The energies are unchecked. A second, harder search of 55 random layers found a packing over 0.1 eV lower for 3 of them, by up to 0.3 eV (16%). It moved their changes of work function, which depend strongly on the packing, by about 0.14 eV (12%) on average, and by up to 1.6 eV. Finer k-points moved 16 layers' energies by at most 0.02 eV (0.3% on average). The layer is a perfect crystal with at most three molecules in its cell, on a flat face. So small a cell can space the heads unevenly, which overstates a layer's crowding. A real layer has disordered chains, domains and pinholes, and may rebuild the face, as thiolates do on Cu, Ag and Au by binding adatoms. The search started from the stated form of the head, with acidic protons free to move, so another form may be lower. No barrier to forming the layer, or to its falling apart, was calculated. The energies leave out the entropy that a gas loses on binding, and any solvent, so they don't by themselves say which density forms. ", "face": {"name": "bare Rh(111)", "made": "The slab was cut from the bulk crystal, with 4 atomic layers. The lowest 2 are held at the bulk's places. It keeps the lattice constants of r²SCAN+rVV10, and was relaxed again in each layer's own cell.", "caveat": "In r²SCAN+rVV10 this slab is slightly lower with weak magnetic moments, which are probably an artefact of the functional."}, "molecule": {"formula": "C₁₀H₆F₁₇O₃P", "smiles": "OP(=O)(O)CCC(F)(F)C(F)(F)C(F)(F)C(F)(F)C(F)(F)C(F)(F)C(F)(F)C(F)(F)F", "R": "1H,1H,2H,2H-perfluorodecyl"}, "equation": "R–PO(OH)₂ → RPO₃H* + ½ H₂", "notation": "* marks what is on the face, and a negative energy is downhill from the clean face and the gas. A tilt is from the face's normal, and the thickness runs from the clean face's highest atom to each molecule's highest, both other than H, and is averaged over the cell's molecules. The change of work function is that of the vacuum level over the face, against that under the slab.", "layers": [{"molecules_per_nm²": 3.22, "area_per_molecule_Å²": 31.1, "molecules_in_the_cell": 2, "k_points": "5×6", "energy_of_the_equation_per_molecule_eV": {"rev-vdW-DF2": -1.98, "r²SCAN+rVV10": -2.46, "optB88-vdW": -2.56, "BEEF-vdW": -1.69}, "energy_per_area_in_rev-vdW-DF2_eV_per_nm²": -6.4, "work_function_of_the_clean_slab_eV": {"rev-vdW-DF2": 5.46, "r²SCAN+rVV10": 5.25, "optB88-vdW": 5.47, "BEEF-vdW": 5.37}, "tilt_of_each_tail_degrees": [40, 38], "thickness_Å": 14.5, "gauche_bonds_within_the_cell's_tails": 0, "each_molecule's_bonds_to_the_face_Å": ["O–Rh 2.14, O–Rh 2.23", "O–Rh 2.15, O–Rh 2.20, O–Rh 2.30"], "packings_relaxed_with_the_potential": 236, "DFT's_other_packings_above_it_eV_per_molecule": [0.05, 0.08]}, {"molecules_per_nm²": 2.68, "area_per_molecule_Å²": 37.3, "molecules_in_the_cell": 1, "k_points": "6×8", "energy_of_the_equation_per_molecule_eV": {"rev-vdW-DF2": -1.89, "r²SCAN+rVV10": -2.33, "optB88-vdW": -2.45, "BEEF-vdW": -1.67}, "energy_per_area_in_rev-vdW-DF2_eV_per_nm²": -5.1, "work_function_of_the_clean_slab_eV": {"rev-vdW-DF2": 5.45, "r²SCAN+rVV10": 5.24, "optB88-vdW": 5.46, "BEEF-vdW": 5.36}, "tilt_of_each_tail_degrees": [49], "thickness_Å": 13.0, "gauche_bonds_within_the_cell's_tails": 0, "each_molecule's_bonds_to_the_face_Å": ["O–Rh 2.11, O–Rh 2.17"], "packings_relaxed_with_the_potential": 236, "DFT's_other_packings_above_it_eV_per_molecule": [0.03, 0.04, 0.05]}, {"molecules_per_nm²": 2.3, "area_per_molecule_Å²": 43.5, "molecules_in_the_cell": 1, "k_points": "7×7", "energy_of_the_equation_per_molecule_eV": {"rev-vdW-DF2": -1.73, "r²SCAN+rVV10": -2.17, "optB88-vdW": -2.24, "BEEF-vdW": -1.41}, "energy_per_area_in_rev-vdW-DF2_eV_per_nm²": -4.0, "work_function_of_the_clean_slab_eV": {"rev-vdW-DF2": 5.46, "r²SCAN+rVV10": 5.24, "optB88-vdW": 5.47, "BEEF-vdW": 5.36}, "tilt_of_each_tail_degrees": [50], "thickness_Å": 11.9, "gauche_bonds_within_the_cell's_tails": 0, "each_molecule's_bonds_to_the_face_Å": ["O–Rh 2.10, O–Rh 2.10"], "packings_relaxed_with_the_potential": 236, "DFT's_other_packings_above_it_eV_per_molecule": [0.02, 0.16]}], "between_the_densities": {"molecules_per_nm²_with_the_lowest_energy_per_molecule": {"rev-vdW-DF2": 3.22, "r²SCAN+rVV10": 3.22, "optB88-vdW": 3.22, "BEEF-vdW": 3.22}, "one_density_is_within_0.05_eV_of_the_lowest_in_every_method": true, "energy_of_each_added_molecule_eV": {"from 2.68 to 3.22 per nm²": {"rev-vdW-DF2": -2.4, "r²SCAN+rVV10": -3.1, "optB88-vdW": -3.1, "BEEF-vdW": -1.8}}, "note": "An added molecule's energy is a small difference between two layers, which magnifies their errors several times."}, "structure_of_one_layer": {"molecules_per_nm²": 3.22, "cell_Å": [[0.0, -9.279, 0.0], [6.696, -2.32, 0.0], [0.0, 0.0, 42.0]], "atoms_Å": ["Rh 1.34 -0.77 1.00 held", "Rh 2.68 -1.55 3.19 held", "Rh 4.02 -2.31 5.37", "Rh 5.34 -3.09 7.49", "Rh 5.36 -3.09 1.00 held", "Rh 0.00 -1.55 3.19 held", "Rh 1.34 -2.31 5.37", "Rh 2.69 -3.11 7.54", "Rh 0.00 -7.73 1.00 held", "Rh 1.34 -8.51 3.19 held", "Rh 2.67 -9.28 5.41", "Rh 4.03 -10.06 7.57", "Rh 4.02 -10.05 1.00 held", "Rh 5.36 -10.83 3.19 held", "Rh 0.00 -0.00 5.35", "Rh 1.31 -0.75 7.57", "Rh 1.34 -5.41 1.00 held", "Rh 2.68 -6.19 3.19 held", "Rh 4.02 -6.96 5.36", "Rh 5.38 -7.73 7.52", "Rh 5.36 -7.73 1.00 held", "Rh 0.00 -6.19 3.19 held", "Rh 1.35 -6.96 5.35", "Rh 2.67 -7.69 7.58", "Rh 2.68 -7.73 1.00 held", "Rh 4.02 -8.51 3.19 held", "Rh 5.35 -9.28 5.35", "Rh 0.00 -7.72 7.49", "Rh 0.00 -3.09 1.00 held", "Rh 1.34 -3.87 3.19 held", "Rh 2.68 -4.63 5.34", "Rh 4.01 -5.39 7.50", "Rh 4.02 -5.41 1.00 held", "Rh 5.36 -6.19 3.19 held", "Rh -0.00 -4.63 5.35", "Rh 1.35 -5.41 7.48", "Rh 2.68 -3.09 1.00 held", "Rh 4.02 -3.87 3.19 held", "Rh 5.37 -4.64 5.36", "Rh -0.02 -3.10 7.57", "O 0.03 -3.24 9.80", "P 1.03 -2.19 10.31", "O 0.96 -0.80 9.68", "O 2.52 -2.78 10.09", "C 0.76 -1.94 12.08", "C 0.67 -3.15 13.01", "C 1.99 -3.85 13.35", "F 3.08 -3.06 13.07", "F 2.14 -5.01 12.61", "C 2.04 -4.22 14.87", "F 2.12 -3.05 15.57", "F 0.85 -4.83 15.17", "C 3.19 -5.18 15.35", "F 4.38 -4.76 14.82", "F 2.92 -6.43 14.88", "C 3.33 -5.23 16.92", "F 3.87 -4.04 17.33", "F 2.08 -5.34 17.47", "C 4.21 -6.41 17.47", "F 3.61 -7.58 17.13", "F 5.43 -6.34 16.86", "C 4.42 -6.41 19.03", "F 3.21 -6.55 19.63", "F 4.97 -5.22 19.41", "C 5.37 -7.55 19.54", "F 4.94 -8.76 19.07", "F 6.63 -7.32 19.08", "C 5.47 -7.69 21.10", "F 5.87 -6.54 21.66", "F 4.28 -8.05 21.63", "F 6.38 -8.66 21.37", "H 3.18 -2.02 10.07", "H -0.20 -1.40 12.13", "H 1.53 -1.23 12.44", "H -0.01 -3.92 12.61", "H 0.22 -2.80 13.96", "O 4.07 -9.91 9.76", "P 4.00 -8.44 10.23", "O 2.87 -7.57 9.72", "O 5.46 -7.85 9.81", "C 4.00 -8.44 12.03", "C 5.08 -9.39 12.57", "C 5.00 -9.51 14.08", "F 3.75 -9.96 14.46", "F 5.18 -8.27 14.67", "C 6.07 -10.48 14.66", "F 5.80 -11.73 14.16", "F 7.30 -10.10 14.17", "C 6.16 -10.56 16.22", "F 4.91 -10.73 16.72", "F 6.66 -9.37 16.66", "C 7.07 -11.72 16.76", "F 6.49 -12.91 16.42", "F 8.29 -11.64 16.15", "C 7.28 -11.70 18.32", "F 7.87 -10.51 18.66", "F 6.06 -11.78 18.92", "C 8.19 -12.86 18.86", "F 9.45 -12.69 18.37", "F 7.71 -14.06 18.42", "C 8.27 -12.93 20.43", "F 8.54 -11.69 20.93", "F 7.06 -13.34 20.91", "C 9.36 -13.91 20.97", "F 9.23 -15.14 20.41", "F 10.60 -13.45 20.73", "F 9.20 -14.03 22.31", "H 5.78 -6.91 10.02", "H 2.99 -8.75 12.36", "H 4.14 -7.41 12.39", "H 6.09 -9.04 12.30", "H 4.96 -10.40 12.14"]}, "run_times": ["rev-vdW-DF2 relaxation of a molecule in VASP, with the learned potential PET-MAD-S choosing the steps, 3 runs (37 atoms): 749 to 2,086 s each on 32 vCPUs (AMD EPYC).", "single points of a molecule in VASP, in rev-vdW-DF2, optB88-vdW, BEEF-vdW (37 atoms): 1,159 s on 32 vCPUs (AMD EPYC).", "single points of a molecule in VASP, in r²SCAN+rVV10 (37 atoms): 684 s on 32 vCPUs (AMD EPYC).", "rev-vdW-DF2 relaxation of a molecule in VASP, with the learned potential PET-MAD-S choosing the steps (2 atoms): 160 s on 8 vCPUs (AMD EPYC).", "single points of a molecule in VASP, in rev-vdW-DF2, optB88-vdW, BEEF-vdW (2 atoms): 206 s on 8 vCPUs (AMD EPYC).", "single points of a molecule in VASP, in r²SCAN+rVV10 (2 atoms): 183 s on 8 vCPUs (AMD EPYC).", "search over packings with the learned potential PET-MAD-S and D3, 6 runs (64 to 112 atoms): 291 to 1,016 s each on 32 vCPUs (AMD EPYC, Intel Xeon).", "rev-vdW-DF2 relaxation in VASP, with the learned potential PET-MAD-S choosing the steps, 10 runs (60 to 112 atoms): 1,829 to 10,458 s each on 32 vCPUs (AMD EPYC, Intel Xeon).", "rev-vdW-DF2 relaxation in VASP, with the learned potential PET-MAD-S choosing the steps, 7 runs (24 to 40 atoms): 1,255 to 5,147 s each on 16 vCPUs (AMD EPYC, Intel Xeon).", "single points in VASP, in rev-vdW-DF2, optB88-vdW, BEEF-vdW, 4 runs (60 to 112 atoms): 5,072 to 16,074 s each on 32 vCPUs (AMD EPYC, Intel Xeon).", "single points in VASP, in rev-vdW-DF2, optB88-vdW, BEEF-vdW, 4 runs (24 to 40 atoms): 5,047 to 8,014 s each on 16 vCPUs (AMD EPYC, Intel Xeon).", "single points in VASP, with no result as it ran out of memory: 14,389 s on 32 vCPUs (AMD EPYC).", "single points in VASP, in r²SCAN+rVV10 (112 atoms): 14,071 s on 60 vCPUs (Intel Xeon).", "single points in VASP, in rev-vdW-DF2, with spin, 3 runs (60 to 112 atoms): 1,724 to 5,380 s each on 32 vCPUs (AMD EPYC, Intel Xeon).", "single points in VASP, in r²SCAN+rVV10, 5 runs (24 to 64 atoms): 6,478 to 25,088 s each on 32 vCPUs (AMD EPYC, Intel Xeon).", "search over packings with the learned potential PET-MAD-S and D3, 12 runs (36 to 64 atoms): 180 to 674 s each on 16 vCPUs (AMD EPYC, Intel Xeon)."]}